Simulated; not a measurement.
{"formula": "Ba4MgRe2O12", "space_group": "R3m", "property": "band gap", "method": {"name": "HSE06, without phonons or spin–orbit coupling, but for the values that name the coupling", "program": "dft", "known_error": "In our tests on 25 oxides of early transition metals to which it gave 2 to 4 eV, HSE06 missed the measured gap, mostly an edge of absorption, by 0.4 eV on average, and was usually too wide."}, "notes": ["The change that spin–orbit coupling makes to the gap is from HSE06 made self-consistent with it.", "Coordinates of k are in the reciprocal axes of the conventional cell."], "structure": {"cell": {"a": 5.776, "c": 28.231}, "sites": [["Ba", "3a", 0, 0, 0], ["Ba", "3a", 0, 0, 0.1587], ["Ba", "3a", 0, 0, 0.413], ["Ba", "3a", 0, 0, 0.5718], ["Mg", "3a", 0, 0, 0.8751], ["Re", "3a", 0, 0, 0.2849], ["Re", "3a", 0, 0, 0.7771], ["O", "9b", 0.1523, 0.8477, 0.3196], ["O", "9b", 0.1571, 0.8429, 0.7448], ["O", "9b", 0.1773, 0.8227, 0.91], ["O", "9b", 0.1835, 0.8165, 0.488]], "relaxed_in": "r²SCAN", "starting_structure": "a guess, made by putting other elements into another crystal's structure, and relaxing or resizing it with learned potentials"}, "values": {"band_gap_eV": 3.42, "gap_type": "indirect", "valence_top_at": "Γ", "conduction_bottom_at": "zone-boundary point k = (0, 0.5, 1)", "least_direct_gap_eV": 3.56, "least_direct_gap_at": "Γ", "band_gap_with_spin_orbit_eV": 3.36, "least_direct_gap_with_spin_orbit_eV": 3.49}, "ground_state": {"method": "r²SCAN", "program": "dft", "energy_above_hull_meV_per_atom": 0, "band_gap_eV": 2.44, "band_gap_with_spin_orbit_eV": 2.39, "magnetic_order": "none"}, "run_times": {"this_property": ["HSE06 single point with band energies (19 atoms, 32 k-points, bands at 1 k-point): 28 s on 16 vCPUs (AMD EPYC).", "HSE06 single point (19 atoms, 16 k-points): 11 s on 16 vCPUs (AMD EPYC).", "HSE06+SOC single point (19 atoms, 16 k-points): 64 s on 16 vCPUs (AMD EPYC).", "Together these used 27 vCPU-minutes."]}}